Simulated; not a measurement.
{"series": "Interstitials at the coherent twin boundary on (1 1 1) in diamond-cubic Ge", "what_changes": "the guest", "about": "These values are gathered from the members' own records, and the series may have further members that aren't given here. A pair of members is compared in the methods that have both. The methods disagree on it if two put it in opposite orders, each by more than any stated margin, and it's otherwise too close to tell if one is within that margin. Signs are counted likewise. A percentage is null where the mean size is within the margin. Agreement between methods doesn't show that they're right.", "quantities": [{"quantity": "the segregation energy on the lowest site found in the fault's own layers, in eV", "methods_and_checks": ["Each energy is against a site far from the fault, and is negative where the fault binds the guest. r²SCAN relaxed a member in VASP 6.6.1, with plane waves and PAW, and any other functional is a single point on that structure, scaled to its own volume but for HSE06, which had one k-point and adds r²SCAN's change from that to its mesh. No segregation energy has been checked against a measurement. Any checks and tests that are quoted were made in another program, our DFT code, on like cells. On 33 cases in semiconductors, the two programs' segregation energies differed on average by 0.005 eV (2%) in r²SCAN and 0.004 (2%) in HSE06, and at most by 0.04 of 1.5 eV."], "members": [{"member": "interstitial H, at a charge of +1", "r2SCAN": -0.097, "HSE06": -0.084, "PBEsol": -0.102}, {"member": "interstitial He, neutral", "r2SCAN": -0.284, "HSE06": -0.274, "PBEsol": -0.246}, {"member": "interstitial Li, at a charge of +1", "r2SCAN": -0.095, "HSE06": -0.085, "PBEsol": -0.103}, {"member": "interstitial O, neutral", "r2SCAN": -0.094, "HSE06": -0.096, "PBEsol": -0.093}, {"member": "interstitial Na, at a charge of +1", "r2SCAN": -0.543, "HSE06": -0.542, "PBEsol": -0.518}, {"member": "interstitial Ar, neutral", "r2SCAN": -1.453, "HSE06": -1.421, "PBEsol": -1.296}, {"member": "interstitial K, at a charge of +1", "r2SCAN": -1.285, "HSE06": -1.264, "PBEsol": -1.161}, {"member": "interstitial Cr, at a charge of +1", "r2SCAN": -0.071, "HSE06": -0.111, "PBEsol": -0.004}, {"member": "interstitial Fe, neutral", "r2SCAN": -0.141, "HSE06": -0.048, "PBEsol": -0.173}, {"member": "interstitial Ni, neutral", "r2SCAN": -0.166, "HSE06": -0.118, "PBEsol": -0.165}, {"member": "interstitial Cu, at a charge of +1", "r2SCAN": -0.072, "HSE06": -0.056, "PBEsol": -0.069}, {"member": "interstitial Pd, neutral", "r2SCAN": -0.107, "HSE06": -0.088, "PBEsol": -0.074}, {"member": "interstitial Ag, at a charge of +1", "r2SCAN": -0.235, "HSE06": -0.226, "PBEsol": -0.167}, {"member": "interstitial Pt, neutral", "r2SCAN": -0.165, "HSE06": -0.143, "PBEsol": -0.141}, {"member": "interstitial Au, at a charge of +1", "r2SCAN": -0.122, "HSE06": -0.1, "PBEsol": -0.108}], "agreement": {"margin": 0.01, "all methods": {"on_each_member's_sign": {"agree": 14, "disagree": 0, "too_close_to_tell": 1}, "on_each_pair's_order": {"agree": 76, "disagree": 16, "too_close_to_tell": 13}}, "HSE06 against r2SCAN": {"on_each_member's_sign": {"agree": 15, "disagree": 0}, "on_each_pair's_order": {"agree": 83, "disagree": 11, "too_close_to_tell": 11}, "mean_difference": 0.0183, "mean_absolute_difference_as_percent_of_the_mean_size": 7.3, "mean_absolute_difference_in_changes_between_members_as_percent_of_their_mean_size": 7.3}, "PBEsol against r2SCAN": {"on_each_member's_sign": {"agree": 14, "disagree": 0, "too_close_to_tell": 1}, "on_each_pair's_order": {"agree": 90, "disagree": 3, "too_close_to_tell": 12}, "mean_difference": 0.034, "mean_absolute_difference_as_percent_of_the_mean_size": 12.2, "mean_absolute_difference_in_changes_between_members_as_percent_of_their_mean_size": 14.3}}}]}